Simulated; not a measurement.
{"material": "P6₃/mmc Zr(0001) on R-3m RbPrSe₂(0001)", "family": "metals on semiconductors and insulators", "design": {"substrate": "RbPrSe2", "film": "Zr", "fit": 1}, "method": "One abrupt interface between two stoichiometric slabs in vacuum, at 0 K, with the film strained to the substrate. Indices are on the axes of each space group's standard setting. Each crystal was relaxed beforehand in r²SCAN+rVV10 in VASP. The learned potential PET-MAD ranked its faces and endings, and with D3 chose the arrangement, and but for magnetic metals and some other magnets set the film's thinning and inner displacements and each slab's far face, which DFT holds as they are. r²SCAN+rVV10 in our DFT code (PAW, 480 eV, dipole correction) relaxed up to 6 Å on each side of the interface, and the same atoms of each slab alone, for up to three pairs of endings. The values are those of the pair with the highest work of separation less the cost of its two cuts, which is the potential's less what the bare slabs gain in DFT. Band edges are those of the unstrained bulk crystals in HSE06, plus any spin–orbit shift from r²SCAN in VASP, lined up by the atoms' potentials in each slab's middle, and followed to the interface along any field there.", "check_against_measurements": {"summary": "The barriers were compared with published measurements on 249 pairs, whatever face was measured and with a pair's two barriers related by its measured gap, and were 0.45 eV off for electrons and 0.53 for holes (root mean square), with the largest misses on wide gaps. Their differences between two substrates under one metal beat predicting none, though for electrons only narrowly without the gaps of over 5 eV, but those between two metals on one substrate didn't: they were 0.44 eV off against 0.38, though 70% of those measured at 0.2 eV or more had the right sign. The works were compared with those of 62 pairs, mostly from liquid drops on ceramics or glass and then raised by 28% (the median by which the solid metals' calculated surface energies exceed their liquids' measured surface tensions), and were 0.76 J/m² too high on average, most of all on nitrides, SiC and diamond, and their differences were worse than predicting none (1.04 against 0.54 J/m²). The dipole is unchecked. Where two metals' barriers were calculated to differ by 0.65 eV or more, the measured difference was typically a third of that, so a ranking of metals is the calculation's, and may not hold in real contacts. The 25 electron barriers that were calculated at 0.6 eV or less, with 1.5 eV or more for holes, were 0.5 eV too low on average. About a fifth of the library was added after this comparison: most of its magnets, ordered alloys and semimetals, every crystal of over 24 atoms, and those with Pr, Nd or a noble gas. Eleven electron barriers with those metals, seven of them Cr's, were then 0.77 eV off, or 0.43 without Cr on BN, which was 2.2 eV too low. Three more were stopped unfinished.", "properties": {"electron barrier": {"bar": "missed, with an error in a change of substrate of 0.63 eV, against a bar of 0.40 and 1.31 for predicting no change", "least_change_taken_as_resolved": "0.65 eV"}, "hole barrier": {"bar": "missed, with an error in a change of substrate of 0.80 eV, against a bar of 0.40 and 1.71 for predicting no change", "least_change_taken_as_resolved": "0.8 eV"}}, "failed": {"a barrier's change between two metals on one substrate": "an error of 0.44 eV, against a bar of 0.40 and 0.38 for predicting no change", "work of separation": "an error in a change of 1.04 J/m², against a bar of 0.45 and 0.54 for predicting no change"}}, "known_limit": "Against measurements of liquid metals on crystals with a gap, this method's works of separation did worse than predicting no change. They are those of ideal, clean faces, and can be many times the measured ones, above all on diamond, SiC and nitrides.", "warnings": ["The 4f electrons of Pr are held in the core, as for a trivalent atom, by pslibrary's PAW files with an added f projector that was set by agreement with VASP.", "In real RbPrSe₂, 4f levels can lie inside this gap, which may then be narrower, and neither code has them.", "Nothing tests how far the two crystals would react in time, or whether this interface could be grown. Other faces, endings or oxygen contents can give very different values."], "caution": "Some of these results are doubtful; see the notes after them.", "substrate": {"formula": "RbPrSe2", "space_group": "R-3m", "lattice_lengths_A": [4.378, 4.378, 23.768], "face": "(0001)", "cells_in_the_ending": 2, "outer_planes_before_relaxing": "Rb, Se₂ at 2.3 Å", "on_the_relaxed_bare_face": "each element's outermost atom lies at a depth of 0.0 Å for Rb, 2.0 Å for Se and 3.6 Å for Pr", "hse06_gap_eV": 2.51, "r2scan_rvv10_gap_without_spin_orbit_coupling_eV": 2.19, "spin_orbit_coupling_included": true, "bare_ionisation_energy_eV": 2.29, "bare_electron_affinity_eV": -0.22}, "film": {"formula": "Zr", "space_group": "P6_3/mmc", "lattice_lengths_A": [3.236, 3.236, 5.14], "face": "(0001)", "cells_in_the_ending": 1, "outer_planes_before_relaxing": "Zr, Zr at 2.6 Å", "note": "The lattice lengths are the unstrained crystal's, and the bare levels the strained film's.", "bare_work_function_eV": 4.34}, "fit": "7 cells of Zr(0001) on 4 of RbPrSe₂(0001), with [41-50] along [1-210], in 66.4 Å² and 83 atoms; the film is strained by +2.3% and +2.3% in the plane and −1.4% along its normal", "values": {"electron_barrier_eV": 2.42, "hole_barrier_eV": 0.09, "work_of_separation_J_per_m2": 0.23, "shortest_distance_across_A": 3.94, "interface_dipole_eV": 2.13}, "standard_errors": {"electron_barrier_eV": 0.2, "hole_barrier_eV": 0.2, "interface_dipole_eV": 0.2}, "definitions": {"electron_barrier_eV": "The substrate's conduction edge less the Fermi level.", "hole_barrier_eV": "The Fermi level less the substrate's valence edge.", "work_of_separation_J_per_m2": "The energy to part the interface into two relaxed slabs, with the film still strained.", "shortest_distance_across_A": "The shortest distance between an atom of the substrate and one of the film.", "interface_dipole_eV": "How far joining raises the film's levels against the substrate's, from where a common vacuum level puts them.", "standard_errors": "Rough allowances for tied endings, a field in a slab, charge in r²SCAN's bands or a semimetal's gap on the k-mesh. They aren't statistical, and leave out the method's own error."}, "search": ["the learned potential PET-MAD, with D3's dispersion, relaxed 32 placings, and has a work of separation of 0.42 J/m² for this one", "RbPrSe₂(0001) is made neutral by a partly filled outer plane, and ends, before relaxing and in 2 cells of its face, in Rb, Se₂ at 2.3 Å", "Zr ends, before relaxing and in one cell of its face, in Zr, Zr at 2.6 Å", "the potential has no spin, and was given La in place of Pr"], "other_endings": [], "bonding": "shortest distance across 3.94 Å (Zr–Rb, the film's atom first); contacts within 1.17 times their covalent radii and 0.7 Å of both atoms' shortest: Zr–Rb 6.0 per nm² at 3.94–4.42 Å", "structure": {"cell_A": [[-8.756, 0.0, 0.0], [4.378, -7.583, 0.0], [0.0, 0.0, 50.4]], "symbols": "Rb Se Se Pr Pr Se Se Rb Rb Se Se Pr Pr Se Se Rb Rb Se Se Pr Pr Se Se Rb Rb Se Se Pr Pr Se Se Rb Rb Se Se Pr Pr Se Se Rb Rb Se Se Pr Pr Se Se Rb Zr Zr Zr Zr Zr Zr Zr Zr Zr Zr Zr Zr Zr Zr Zr Zr Zr Zr Zr Zr Zr Zr Zr Zr Zr Zr Zr Zr Zr Zr Zr Zr Zr Zr Zr", "substrate_atoms": 48, "positions_from_the_learned_potential_A": [[-2.22, -3.81, 6.71], [-4.38, -5.06, 8.77], [-2.19, -1.27, 8.73], [0.02, -2.52, 10.37], [-4.4, -2.54, 10.4], [-2.19, -3.79, 12.02], [-6.57, -3.79, 12.02], [-2.19, -1.26, 14.36], [-4.38, -5.06, 14.36], [-4.38, -2.53, 16.7], [0.0, -2.53, 16.7], [-6.57, -3.79, 18.32], [-2.19, -3.79, 18.32], [-2.19, -1.26, 19.95], [-4.38, -5.06, 19.95], [0.0, -2.53, 22.28], [-4.38, -2.53, 22.28], [-2.21, -3.8, 24.55], [-6.55, -3.77, 24.55], [-4.39, -5.06, 26.26], [-2.17, -1.25, 26.19], [-0.01, -2.53, 27.78], [-4.36, -2.51, 27.83], [-2.14, -3.75, 29.97], [-4.41, -0.02, 6.71], [-6.57, -1.27, 8.77], [-0.01, -5.06, 8.73], [2.21, -6.31, 10.37], [-2.21, -6.33, 10.4], [0.0, -7.58, 12.02], [-4.38, -7.58, 12.02], [0.0, -5.06, 14.36], [-6.57, -1.26, 14.36], [-2.19, -6.32, 16.7], [2.19, -6.32, 16.7], [-4.38, -7.58, 18.32], [0.0, -7.58, 18.32], [0.0, -5.06, 19.95], [-6.57, -1.26, 19.95], [2.19, -6.32, 22.28], [-2.19, -6.32, 22.28], [-4.4, -0.01, 24.55], [-4.36, -7.57, 24.56], [-6.58, -1.27, 26.26], [0.02, -5.04, 26.19], [2.18, -6.32, 27.78], [-2.18, -6.3, 27.83], [0.01, -7.56, 29.95], [-4.65, -4.89, 43.69], [2.24, -4.52, 41.3], [-4.64, -4.87, 38.71], [2.22, -4.49, 36.11], [-4.65, -4.85, 33.7], [-1.52, -3.8, 43.69], [-3.39, -3.43, 41.3], [-1.52, -3.79, 38.71], [-3.4, -3.44, 36.16], [-1.51, -3.81, 33.77], [-4.02, -1.64, 43.69], [-5.89, -1.27, 41.3], [-4.02, -1.62, 38.71], [-5.91, -1.26, 36.13], [-4.03, -1.63, 33.73], [-7.15, -2.72, 43.69], [-0.26, -2.35, 41.3], [-7.15, -2.71, 38.71], [-0.25, -2.33, 36.13], [-7.17, -2.67, 33.66], [-0.89, -0.55, 43.69], [-2.76, -0.18, 41.3], [-0.89, -0.54, 38.71], [-2.75, -0.18, 36.13], [-0.91, -0.56, 33.67], [0.98, -5.97, 43.69], [-0.89, -5.6, 41.3], [0.98, -5.96, 38.71], [-0.89, -5.63, 36.15], [0.96, -5.97, 33.7], [-2.14, -7.05, 43.69], [-4.01, -6.68, 41.3], [-2.14, -7.04, 38.71], [-4.03, -6.67, 36.12], [-2.14, -7.04, 33.68]], "relaxed_positions_A": [[-2.22, -3.81, 6.71], [-4.38, -5.06, 8.77], [-2.19, -1.27, 8.73], [0.02, -2.52, 10.37], [-4.4, -2.54, 10.4], [-2.19, -3.79, 12.02], [-6.57, -3.79, 12.02], [-2.19, -1.26, 14.36], [-4.38, -5.06, 14.36], [-4.38, -2.53, 16.7], [0.0, -2.53, 16.7], [-6.57, -3.79, 18.32], [-2.19, -3.79, 18.32], [-2.19, -1.26, 19.95], [-4.38, -5.06, 19.95], [0.0, -2.53, 22.28], [-4.38, -2.53, 22.28], [-2.2, -3.8, 24.6], [-6.55, -3.78, 24.6], [-4.4, -5.06, 26.26], [-2.17, -1.25, 26.21], [-0.01, -2.53, 27.82], [-4.37, -2.52, 27.84], [-2.17, -3.77, 29.95], [-4.41, -0.02, 6.71], [-6.57, -1.27, 8.77], [-0.01, -5.06, 8.73], [2.21, -6.31, 10.37], [-2.21, -6.33, 10.4], [0.0, -7.58, 12.02], [-4.38, -7.58, 12.02], [0.0, -5.06, 14.36], [-6.57, -1.26, 14.36], [-2.19, -6.32, 16.7], [2.19, -6.32, 16.7], [-4.38, -7.58, 18.32], [0.0, -7.58, 18.32], [0.0, -5.06, 19.95], [-6.57, -1.26, 19.95], [2.19, -6.32, 22.28], [-2.19, -6.32, 22.28], [-4.39, -0.01, 24.6], [-4.36, -7.57, 24.6], [-6.58, -1.27, 26.26], [0.02, -5.04, 26.22], [2.18, -6.32, 27.82], [-2.18, -6.31, 27.84], [0.01, -7.58, 29.93], [-4.64, -4.89, 43.7], [2.25, -4.52, 41.31], [-4.64, -4.88, 38.72], [2.24, -4.47, 36.1], [-4.66, -4.85, 33.72], [-1.51, -3.81, 43.7], [-3.38, -3.44, 41.31], [-1.51, -3.79, 38.72], [-3.4, -3.44, 36.18], [-1.56, -3.82, 33.84], [-4.01, -1.64, 43.7], [-5.88, -1.27, 41.31], [-4.01, -1.63, 38.72], [-5.9, -1.26, 36.14], [-4.04, -1.64, 33.8], [-7.14, -2.72, 43.7], [-0.25, -2.35, 41.31], [-7.14, -2.71, 38.72], [-0.23, -2.31, 36.13], [-7.18, -2.69, 33.69], [-0.89, -0.56, 43.7], [-2.76, -0.19, 41.31], [-0.88, -0.54, 38.72], [-2.72, -0.18, 36.15], [-0.95, -0.56, 33.71], [0.99, -5.97, 43.7], [-0.88, -5.6, 41.31], [0.99, -5.96, 38.72], [-0.87, -5.62, 36.18], [0.92, -5.98, 33.78], [-2.14, -7.06, 43.7], [-4.01, -6.69, 41.31], [-2.13, -7.04, 38.72], [-4.02, -6.66, 36.1], [-2.15, -7.03, 33.75]], "largest_force_eV_per_A": 0.014}, "notes_on_the_results": {"warnings": ["RbPrSe₂'s bare levels, and so the dipole, are those of its partly filled plane, and may be far from a real surface's. So may the line-up, where the crystals hardly bond.", "The Fermi level has reached r²SCAN's own valence band, whose carriers hold it back, so the barriers are less sure. The edges are read just behind the relaxed atoms."]}, "run_times": ["structure search with the learned potential PET-MAD and D3 (83 atoms): 154 s on 16 vCPUs (AMD EPYC).", "r²SCAN+rVV10 potentials and edges of a bulk crystal in our DFT code (4 atoms): 6 s on 16 vCPUs (AMD EPYC).", "HSE06 band edges of a bulk crystal in our DFT code (4 atoms): 21 s on 16 vCPUs (AMD EPYC).", "r²SCAN+rVV10 relaxation of a slab in our DFT code, 2 runs (48 to 83 atoms): 34 to 347 s each on 16 vCPUs (AMD EPYC).", "r²SCAN+rVV10 single point of a slab in our DFT code, 2 runs (48 to 83 atoms): 46 to 308 s each on 16 vCPUs (AMD EPYC, Intel Xeon).", "r²SCAN+rVV10 relaxation of a slab in our DFT code (35 atoms): 81 s on 16 vCPUs (AMD EPYC).", "r²SCAN+rVV10 single point of a slab in our DFT code (35 atoms): 199 s on 16 vCPUs (Intel Xeon)."]}